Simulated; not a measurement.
{"material": "I4/mcm Ta₂B(101) on Pm-3m CsHgF₃(100)", "family": "metals on semiconductors and insulators", "design": {"substrate": "CsHgF3", "film": "Ta2B", "fit": 1}, "method": "One abrupt interface between two stoichiometric slabs in vacuum, at 0 K, with the film strained to the substrate. Each crystal was relaxed beforehand in r²SCAN+rVV10 in VASP. The learned potential PET-MAD ranked its faces and endings, and with D3 chose the arrangement, and but for a ferromagnet set the film's thinning and inner displacements and each slab's far face, which DFT holds as they are. r²SCAN+rVV10 in our DFT code (PAW, 480 eV, dipole correction) relaxed up to 6 Å on each side of the interface, and the same atoms of each slab alone, for up to three pairs of endings. The values are those of the pair with the highest work of separation less what its two cuts cost in the potential. Band edges are those of the unstrained bulk crystals in HSE06, plus any spin–orbit shift from r²SCAN in VASP, lined up by the atoms' potentials in each slab's middle, and followed to the interface along any field there.", "check_against_measurements": {"summary": "The barriers were compared with published measurements on 249 pairs, whatever face was measured and with a pair's two barriers related by its measured gap, and were 0.45 eV off for electrons and 0.53 for holes (root mean square), with the largest misses on wide gaps. Their differences between two substrates under one metal beat predicting none, though for electrons only narrowly without the gaps of over 5 eV, but those between two metals on one substrate didn't: they were 0.44 eV off against 0.38, though 70% of those measured at 0.2 eV or more had the right sign. The works were compared with those of 62 pairs, mostly from liquid drops on ceramics or glass and then raised by 28% (the median by which the solid metals' calculated surface energies exceed their liquids' measured surface tensions), and were 0.76 J/m² too high on average, most of all on nitrides, SiC and diamond, and their differences were worse than predicting none (1.04 against 0.54 J/m²). The dipole is unchecked. Where two metals' barriers were calculated to differ by 0.65 eV or more, the measured difference was typically a third of that, so a ranking of metals is the calculation's, and may not hold in real contacts. The 25 electron barriers that were calculated at 0.6 eV or less, with 1.5 eV or more for holes, were 0.5 eV too low on average. About a fifth of the library was added after this comparison: most of its magnets, ordered alloys and semimetals, every crystal of over 24 atoms, and those with Pr, Nd or a noble gas. Eleven electron barriers with those metals, seven of them Cr's, were then 0.77 eV off, or 0.43 without Cr on BN, which was 2.2 eV too low. Three more were stopped unfinished.", "properties": {"electron barrier": {"bar": "missed, with an error in a change of substrate of 0.63 eV, against a bar of 0.40 and 1.31 for predicting no change", "least_change_taken_as_resolved": "0.65 eV"}, "hole barrier": {"bar": "missed, with an error in a change of substrate of 0.80 eV, against a bar of 0.40 and 1.71 for predicting no change", "least_change_taken_as_resolved": "0.8 eV"}}, "failed": {"a barrier's change between two metals on one substrate": "an error of 0.44 eV, against a bar of 0.40 and 0.38 for predicting no change", "work of separation": "an error in a change of 1.04 J/m², against a bar of 0.45 and 0.54 for predicting no change"}}, "warnings": ["Nothing tests whether the two crystals would react, or whether this interface could be grown. Other faces, endings or oxygen contents can give very different values."], "caution": "Some of these results are doubtful; see the notes after them.", "substrate": {"formula": "CsHgF3", "space_group": "Pm-3m", "lattice_lengths_A": [4.573, 4.573, 4.573], "face": "(100)", "cells_in_the_ending": 1, "outer_planes_before_relaxing": "HgF₂, CsF at 2.3 Å", "hse06_gap_eV": 2.33, "spin_orbit_coupling_included": true, "bare_ionisation_energy_eV": 6.97, "bare_electron_affinity_eV": 4.64}, "film": {"formula": "Ta2B", "space_group": "I4/mcm", "lattice_lengths_A": [5.768, 5.768, 4.861], "face": "(101)", "cells_in_the_ending": 1, "outer_planes_before_relaxing": "Ta, B at 0.3 Å, Ta at 0.6 Å, Ta at 1.9 Å", "bare_work_function_eV": 3.65}, "fit": "4 cells of Ta₂B(101) on 4 of CsHgF₃(100), with [1-1-1] along [010], in 83.6 Å² and 184 atoms; the film is strained by −0.1% and −3.8% in the plane and +1.1% along its normal", "values": {"electron_barrier_eV": -0.26, "hole_barrier_eV": 2.59, "work_of_separation_J_per_m2": 4.27, "shortest_distance_across_A": 2.0, "interface_dipole_eV": -0.73}, "standard_errors": {"electron_barrier_eV": 0.26, "hole_barrier_eV": 0.26}, "definitions": {"electron_barrier_eV": "The substrate's conduction edge less the Fermi level.", "hole_barrier_eV": "The Fermi level less the substrate's valence edge.", "work_of_separation_J_per_m2": "The energy to part the interface into two relaxed slabs, with the film still strained.", "shortest_distance_across_A": "The shortest distance between an atom of the substrate and one of the film.", "interface_dipole_eV": "How far joining raises the film's levels against the substrate's, from where a common vacuum level puts them.", "standard_errors": "Rough allowances for tied endings, a field in a slab or charge in r²SCAN's bands. They aren't statistical, and leave out the method's own error."}, "search": ["the learned potential PET-MAD, with D3's dispersion, relaxed 32 placings of 2 pairs of endings, and has a work of separation of 4.43 J/m² for this one", "CsHgF₃ ends, before relaxing and in one cell of its face, in HgF₂, CsF at 2.3 Å", "Ta₂B ends, before relaxing and in one cell of its face, in Ta, B at 0.3 Å, Ta at 0.6 Å, Ta at 1.9 Å"], "other_endings": [], "bonding": "shortest distance across 2.00 Å (Ta–F, the film's atom first); contacts within 1.17 times their covalent radii and 0.7 Å of both atoms' shortest: Ta–F 19.1 per nm² at 2.00–2.22 Å, Ta–Hg 1.2 per nm² at 2.80 Å", "structure": {"cell_A": [[4.573, 0.0, 0.0], [0.0, 18.29, 0.0], [0.0, 0.0, 48.0]], "symbols": "Cs F Hg F F Cs F Hg F F Cs F Hg F F Cs F Hg F F Cs F Hg F F Cs F Hg F F Cs F Hg F F Cs F Hg F F Cs F Hg F F Cs F Hg F F Cs F Hg F F Cs F Hg F F Cs F Hg F F Cs F Hg F F Cs F Hg F F Cs F Hg F F Cs F Hg F F Cs F Hg F F Cs F Hg F F Cs F Hg F F Ta B Ta Ta B Ta Ta B Ta Ta B Ta Ta B Ta Ta B Ta Ta B Ta Ta B Ta Ta B Ta Ta B Ta Ta B Ta Ta B Ta Ta B Ta Ta B Ta Ta B Ta Ta B Ta Ta B Ta Ta B Ta Ta B Ta Ta B Ta Ta B Ta Ta B Ta Ta B Ta Ta B Ta Ta B Ta Ta B Ta Ta B Ta Ta B Ta", "substrate_atoms": 100, "positions_from_the_learned_potential_A": [[4.57, 18.29, 6.75], [2.28, 2.29, 6.54], [2.28, 2.29, 8.78], [4.57, 2.27, 8.83], [2.28, 0.0, 8.84], [4.57, 18.29, 11.12], [2.28, 2.28, 11.07], [2.29, 2.29, 13.36], [0.0, 2.29, 13.36], [2.29, 0.0, 13.36], [0.0, 0.0, 15.65], [2.29, 2.29, 15.65], [2.29, 2.29, 17.93], [0.0, 2.29, 17.93], [2.29, 0.0, 17.93], [0.0, 0.0, 20.22], [2.29, 2.29, 20.22], [2.29, 2.29, 22.51], [0.0, 2.29, 22.51], [2.29, 0.0, 22.51], [0.09, 0.13, 24.81], [2.39, 2.36, 24.84], [2.95, 3.22, 27.16], [0.8, 2.39, 28.36], [1.94, 18.27, 28.29], [4.57, 4.57, 6.75], [2.28, 6.86, 6.54], [2.28, 6.86, 8.78], [4.57, 6.85, 8.83], [2.28, 4.57, 8.84], [4.57, 4.57, 11.12], [2.28, 6.86, 11.07], [2.29, 6.86, 13.36], [0.0, 6.86, 13.36], [2.29, 4.57, 13.36], [0.0, 4.57, 15.65], [2.29, 6.86, 15.65], [2.29, 6.86, 17.93], [0.0, 6.86, 17.93], [2.29, 4.57, 17.93], [0.0, 4.57, 20.22], [2.29, 6.86, 20.22], [2.29, 6.86, 22.51], [0.0, 6.86, 22.51], [2.29, 4.57, 22.51], [0.13, 4.56, 24.45], [2.13, 6.96, 24.84], [2.7, 6.44, 27.11], [0.41, 7.19, 28.47], [0.66, 4.72, 28.28], [4.57, 9.14, 6.75], [2.28, 11.43, 6.54], [2.28, 11.43, 8.78], [4.57, 11.42, 8.83], [2.28, 9.15, 8.84], [4.57, 9.14, 11.12], [2.28, 11.43, 11.07], [2.29, 11.43, 13.36], [0.0, 11.43, 13.36], [2.29, 9.15, 13.36], [0.0, 9.15, 15.65], [2.29, 11.43, 15.65], [2.29, 11.43, 17.93], [0.0, 11.43, 17.93], [2.29, 9.15, 17.93], [0.0, 9.15, 20.22], [2.29, 11.43, 20.22], [2.29, 11.43, 22.51], [0.0, 11.43, 22.51], [2.29, 9.15, 22.51], [4.4, 9.06, 24.49], [2.16, 11.44, 24.82], [1.57, 10.41, 27.0], [3.35, 11.85, 28.39], [3.93, 9.3, 28.3], [4.57, 13.72, 6.75], [2.28, 16.01, 6.54], [2.28, 16.01, 8.78], [4.57, 15.99, 8.83], [2.28, 13.72, 8.84], [4.57, 13.71, 11.12], [2.28, 16.0, 11.07], [2.29, 16.0, 13.36], [0.0, 16.0, 13.36], [2.29, 13.72, 13.36], [0.0, 13.72, 15.65], [2.29, 16.0, 15.65], [2.29, 16.0, 17.93], [0.0, 16.0, 17.93], [2.29, 13.72, 17.93], [0.0, 13.72, 20.22], [2.29, 16.0, 20.22], [2.29, 16.0, 22.51], [0.0, 16.0, 22.51], [2.29, 13.72, 22.51], [0.04, 13.6, 24.6], [2.4, 16.11, 24.95], [2.32, 15.68, 27.15], [4.16, 17.8, 28.33], [0.69, 13.47, 28.42], [4.24, 16.42, 41.46], [4.12, 0.57, 41.01], [1.92, 0.0, 40.96], [0.81, 2.13, 39.66], [3.13, 1.37, 39.48], [4.17, 17.56, 39.02], [1.85, 0.04, 37.8], [2.92, 16.21, 37.37], [4.1, 1.83, 37.18], [4.1, 17.71, 35.92], [1.81, 17.09, 35.6], [1.81, 1.25, 35.3], [4.06, 1.85, 34.01], [0.71, 17.95, 33.88], [2.96, 17.45, 33.37], [1.61, 1.25, 32.19], [3.85, 0.76, 31.63], [0.59, 16.92, 31.57], [2.88, 17.48, 29.99], [2.92, 1.57, 30.35], [0.56, 0.85, 29.64], [0.81, 11.85, 41.46], [0.7, 14.29, 41.01], [3.06, 13.72, 40.96], [1.95, 15.84, 39.66], [4.27, 15.09, 39.48], [0.74, 12.99, 39.02], [2.99, 13.75, 37.8], [4.06, 11.64, 37.37], [0.67, 15.54, 37.18], [0.67, 13.14, 35.92], [2.95, 12.52, 35.6], [2.95, 14.97, 35.3], [0.63, 15.56, 34.02], [1.86, 13.38, 33.9], [4.09, 12.88, 33.39], [2.76, 14.99, 32.24], [0.44, 14.53, 31.66], [1.7, 12.39, 31.61], [4.03, 12.97, 30.03], [4.0, 15.3, 30.35], [1.72, 14.73, 29.68], [1.95, 7.28, 41.46], [1.84, 9.72, 41.01], [4.2, 9.15, 40.96], [3.09, 11.27, 39.66], [0.84, 10.52, 39.48], [1.88, 8.42, 39.02], [4.14, 9.18, 37.8], [0.63, 7.06, 37.37], [1.81, 10.97, 37.18], [1.81, 8.56, 35.92], [4.09, 7.95, 35.6], [4.09, 10.39, 35.3], [1.77, 10.99, 34.03], [3.0, 8.81, 33.87], [0.66, 8.3, 33.37], [3.89, 10.43, 32.21], [1.58, 9.95, 31.69], [2.86, 7.79, 31.52], [0.54, 8.42, 30.07], [0.65, 10.73, 30.4], [2.76, 10.28, 29.65], [3.1, 2.71, 41.46], [2.98, 5.14, 41.01], [0.78, 4.58, 40.96], [4.24, 6.7, 39.66], [1.99, 5.95, 39.48], [3.03, 3.85, 39.02], [0.71, 4.61, 37.8], [1.78, 2.49, 37.37], [2.96, 6.4, 37.18], [2.96, 3.99, 35.92], [0.66, 3.38, 35.6], [0.66, 5.82, 35.3], [2.92, 6.42, 34.01], [4.14, 4.24, 33.86], [1.81, 3.72, 33.37], [0.49, 5.84, 32.18], [2.76, 5.31, 31.68], [4.03, 3.2, 31.52], [1.7, 3.76, 29.92], [1.83, 6.07, 30.39], [3.94, 5.62, 29.6]], "relaxed_positions_A": [[4.57, 18.29, 6.75], [2.28, 2.29, 6.54], [2.28, 2.29, 8.78], [4.57, 2.27, 8.83], [2.28, 0.0, 8.84], [4.57, 18.29, 11.12], [2.28, 2.28, 11.07], [2.29, 2.29, 13.36], [0.0, 2.29, 13.36], [2.29, 0.0, 13.36], [0.0, 0.0, 15.65], [2.29, 2.29, 15.65], [2.29, 2.29, 17.93], [0.0, 2.29, 17.93], [2.29, 0.0, 17.93], [0.0, 0.0, 20.22], [2.29, 2.29, 20.22], [2.29, 2.29, 22.51], [0.0, 2.29, 22.51], [2.29, 0.0, 22.51], [0.04, 0.09, 24.72], [2.33, 2.28, 24.74], [3.06, 3.14, 27.18], [0.91, 2.39, 28.48], [1.83, 18.21, 28.32], [4.57, 4.57, 6.75], [2.28, 6.86, 6.54], [2.28, 6.86, 8.78], [4.57, 6.85, 8.83], [2.28, 4.57, 8.84], [4.57, 4.57, 11.12], [2.28, 6.86, 11.07], [2.29, 6.86, 13.36], [0.0, 6.86, 13.36], [2.29, 4.57, 13.36], [0.0, 4.57, 15.65], [2.29, 6.86, 15.65], [2.29, 6.86, 17.93], [0.0, 6.86, 17.93], [2.29, 4.57, 17.93], [0.0, 4.57, 20.22], [2.29, 6.86, 20.22], [2.29, 6.86, 22.51], [0.0, 6.86, 22.51], [2.29, 4.57, 22.51], [0.16, 4.55, 24.49], [2.1, 6.96, 24.79], [2.69, 6.33, 27.1], [0.42, 7.16, 28.51], [0.7, 4.69, 28.32], [4.57, 9.14, 6.75], [2.28, 11.43, 6.54], [2.28, 11.43, 8.78], [4.57, 11.42, 8.83], [2.28, 9.15, 8.84], [4.57, 9.14, 11.12], [2.28, 11.43, 11.07], [2.29, 11.43, 13.36], [0.0, 11.43, 13.36], [2.29, 9.15, 13.36], [0.0, 9.15, 15.65], [2.29, 11.43, 15.65], [2.29, 11.43, 17.93], [0.0, 11.43, 17.93], [2.29, 9.15, 17.93], [0.0, 9.15, 20.22], [2.29, 11.43, 20.22], [2.29, 11.43, 22.51], [0.0, 11.43, 22.51], [2.29, 9.15, 22.51], [4.4, 9.04, 24.51], [2.17, 11.47, 24.77], [1.59, 10.48, 27.04], [3.38, 11.91, 28.46], [3.96, 9.24, 28.37], [4.57, 13.72, 6.75], [2.28, 16.01, 6.54], [2.28, 16.01, 8.78], [4.57, 15.99, 8.83], [2.28, 13.72, 8.84], [4.57, 13.71, 11.12], [2.28, 16.0, 11.07], [2.29, 16.0, 13.36], [0.0, 16.0, 13.36], [2.29, 13.72, 13.36], [0.0, 13.72, 15.65], [2.29, 16.0, 15.65], [2.29, 16.0, 17.93], [0.0, 16.0, 17.93], [2.29, 13.72, 17.93], [0.0, 13.72, 20.22], [2.29, 16.0, 20.22], [2.29, 16.0, 22.51], [0.0, 16.0, 22.51], [2.29, 13.72, 22.51], [-0.03, 13.63, 24.64], [2.44, 16.12, 24.82], [2.29, 15.65, 27.13], [4.1, 17.84, 28.38], [0.69, 13.47, 28.41], [4.24, 16.46, 41.47], [4.12, 0.61, 41.02], [1.92, 0.04, 40.97], [0.81, 2.16, 39.67], [3.13, 1.41, 39.49], [4.17, 17.6, 39.03], [1.85, 0.07, 37.81], [2.92, 16.24, 37.38], [4.1, 1.86, 37.2], [4.1, 17.74, 35.93], [1.8, 17.13, 35.61], [1.81, 1.28, 35.31], [4.07, 1.9, 34.03], [0.68, 18.02, 33.84], [2.93, 17.49, 33.41], [1.64, 1.32, 32.18], [3.88, 0.78, 31.72], [0.61, 16.93, 31.61], [2.87, 17.49, 30.09], [2.97, 1.6, 30.36], [0.54, 0.81, 29.65], [0.81, 11.89, 41.47], [0.69, 14.32, 41.02], [3.06, 13.76, 40.97], [1.95, 15.88, 39.67], [4.27, 15.13, 39.49], [0.74, 13.03, 39.03], [2.99, 13.79, 37.81], [4.06, 11.67, 37.38], [0.67, 15.58, 37.2], [0.67, 13.17, 35.93], [2.95, 12.56, 35.61], [2.95, 15.0, 35.31], [0.63, 15.61, 34.06], [1.81, 13.45, 33.84], [4.06, 12.9, 33.41], [2.8, 15.04, 32.26], [0.45, 14.54, 31.75], [1.71, 12.4, 31.6], [4.06, 13.01, 30.11], [4.02, 15.32, 30.34], [1.72, 14.76, 29.72], [1.95, 7.31, 41.47], [1.84, 9.75, 41.02], [4.2, 9.18, 40.97], [3.09, 11.31, 39.67], [0.84, 10.55, 39.49], [1.88, 8.45, 39.03], [4.13, 9.21, 37.81], [0.63, 7.1, 37.38], [1.81, 11.01, 37.2], [1.81, 8.6, 35.93], [4.09, 7.98, 35.61], [4.09, 10.43, 35.31], [1.77, 11.04, 34.05], [2.96, 8.87, 33.81], [0.65, 8.33, 33.4], [3.93, 10.48, 32.21], [1.6, 9.96, 31.75], [2.89, 7.8, 31.54], [0.54, 8.44, 30.09], [0.69, 10.75, 30.4], [2.78, 10.29, 29.67], [3.09, 2.74, 41.47], [2.98, 5.18, 41.02], [0.77, 4.61, 40.97], [4.24, 6.73, 39.67], [1.99, 5.98, 39.49], [3.03, 3.88, 39.03], [0.7, 4.64, 37.81], [1.77, 2.53, 37.38], [2.96, 6.43, 37.2], [2.95, 4.02, 35.93], [0.66, 3.41, 35.61], [0.66, 5.86, 35.31], [2.92, 6.47, 34.02], [4.11, 4.3, 33.81], [1.8, 3.76, 33.4], [0.53, 5.89, 32.17], [2.78, 5.34, 31.74], [4.04, 3.22, 31.54], [1.7, 3.78, 30.0], [1.88, 6.12, 30.39], [3.96, 5.62, 29.62]], "largest_force_eV_per_A": 0.052}, "notes_on_the_results": {"known_limit": "The crystals have begun to react or mix, which the values include, where atoms have lost at least half of their shortest bonds to their own crystal and are bonded to the other: 5 F of CsHgF₃ (from Hg to Ta) and 1 Hg of CsHgF₃ (from F to Ta). Against measurements of liquid metals on crystals with a gap, this method's works of separation did worse than predicting no change. They are those of ideal, clean faces, and can be many times the measured ones, above all on diamond, SiC and nitrides.", "warnings": ["The Fermi level has reached r²SCAN's own conduction band, whose carriers hold it back, so the barriers are less sure. The edges are read just behind the relaxed atoms.", "A negative barrier's size isn't reliable, since the edges were corrected after the charge had settled, and the k-mesh misses the band's extremum. It means that there is little or no barrier, and that the other is about the gap.", "The interface has rearranged, moving an atom of F in CsHgF₃ by 3.2 Å. The work includes that, and another search could end elsewhere."]}, "run_times": ["structure search with the learned potential PET-MAD and D3 (184 atoms): 674 s on 16 vCPUs (AMD EPYC).", "r²SCAN+rVV10 potentials and edges of a bulk crystal in our DFT code (5 atoms): 5 s on 16 vCPUs (AMD EPYC).", "HSE06 band edges of a bulk crystal in our DFT code (5 atoms): 5 s on 16 vCPUs (AMD EPYC).", "r²SCAN+rVV10 relaxation of a slab in our DFT code, 3 runs (84 to 184 atoms): 269 to 1,240 s each on 16 vCPUs (AMD EPYC, Intel Xeon).", "r²SCAN+rVV10 single point of a slab in our DFT code (184 atoms): 260 s on 60 vCPUs (AMD EPYC).", "r²SCAN+rVV10 single point of a slab in our DFT code, 2 runs (84 to 100 atoms): 70 to 164 s each on 16 vCPUs (AMD EPYC, Intel Xeon)."]}